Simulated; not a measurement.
{"formula": "Ti3SbTe3", "space_group": "P6_3/m", "property": "plasma frequency and Fermi velocity", "method": {"name": "r²SCAN+rVV10", "program": "The DFT code and BoltzTraP2 26.3.1", "known_error": "In our tests on 28 metals, its plasma frequencies missed the measured ones by 13% in the median and were mostly too high, most of all in the magnets Fe and FeSn, at 1.7 and 2.6 times the measured."}, "notes": ["BoltzTraP2 interpolated the bands from 3270 irreducible k-points. The sums over the Fermi surface are at 300 K, without spin–orbit coupling, averaged over magnetic domains. The plasma frequency is Drude's, unscreened. All electrons are taken to have one mean free path λ, which isn't calculated. Correlations that make electrons heavier are left out.", "These are the figures of the magnetic order that is given, and can change much with that order.", "The remaining notes are on the crystal's structure and ground state.", "r²SCAN+rVV10 can give a metal moments that are too large, or that the real one lacks, and can choose the wrong order."], "caution": "The crystal's structure or ground state is in some doubt; see the notes after the results.", "values": {"plasma_frequency_eV": 1.11, "rms_fermi_velocity_1e5_m_per_s": 1.74, "resistivity_times_mean_free_path_1e-16_ohm_m2": 80.9, "lowest_plasma_frequency_eV": 0.88, "highest_plasma_frequency_eV": 1.45, "resistivity_times_mean_free_path_along_best_axis_1e-16_ohm_m2": 52.8, "resistivity_times_mean_free_path_along_worst_axis_1e-16_ohm_m2": 110, "spin_polarisation_of_current_percent": 11}, "structure": {"cell": {"a": 10.565, "c": 3.856}, "sites": [["Ti", "6h", 0.492, 0.1279, 0.25], ["Sb", "2c", "1/3", "2/3", 0.25], ["Te", "6h", 0.3454, 0.2951, 0.25]], "relaxed_in": "r²SCAN+rVV10", "starting_structure": "a guess, made by putting other elements into another crystal's structure, and relaxing or resizing it with learned potentials"}, "ground_state": {"method": "r²SCAN+rVV10", "program": "dft", "energy_above_hull_meV_per_atom": 6, "magnetic_order": "ferrimagnetic", "kind_of_order_is_decided_in_this_method": false}, "notes_on_the_results": {"notes": ["The plasma frequency is 0.88 eV in the ab plane and 1.45 along c, with a root mean square of 1.11.", "The resistivity times λ is 110 × 10⁻¹⁶ Ω m² in the ab plane and 52.8 along c, with a harmonic mean of 80.9.", "The mean plasma frequency is 0.83 eV for the majority spin and 0.74 eV for the minority spin, which add in squares. In these sums the two spins have 0.20 and 0.22 states per eV and atom, with root-mean-square velocities of 1.88 and 1.60 × 10⁵ m/s. With one relaxation time, the current's spin polarisation is 11%, in favour of the majority spin.", "The remaining notes are on the crystal's structure and ground state.", "The magnetic order is undecided, since the lowest states are too close to rank with confidence.", "In its magnetic order, a distortion strains the crystal by up to 0.2% and shifts atoms by up to 0.02 Å, which is averaged out in the structure that is given."]}, "run_times": {"this_property": ["r²SCAN+rVV10 single point with band energies, 15 runs (14 atoms, 240 k-points, spin-polarised): from 48 s (bands at 64 k-points) to 2.3 min (bands at 320 k-points) on 16 vCPUs (AMD EPYC), summing to 22 min.", "BoltzTraP2, band interpolation and Boltzmann transport, 4 runs (14 atoms, 15 bands): from 4 s (64 irreducible k-points) to 9 s (1,170 irreducible k-points) on 4 vCPUs (AMD EPYC), summing to 22 s.", "BoltzTraP2, band interpolation and Boltzmann transport (14 atoms, 15 bands, 3,270 irreducible k-points): 29 s on 32 vCPUs (Intel Xeon).", "Together these used 6.3 vCPU-hours."]}}